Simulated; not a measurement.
{"property": "local vibrational modes of a defect", "host": "θ-Al₂O₃", "formula": "Al2O3", "defect": "Si on a site of Al paired with Si on a site of Al", "symbol": "Si_Al–Si_Al", "charge": "0", "space_group_of_the_host": "C2/m", "series": ["Local modes of Si on a site of Al paired with another defect, in θ-Al₂O₃", "Local modes of Si_Al–Si_Al in θ-Al₂O₃, by charge", "Local modes of Si_Al–Si_Al(0) across hosts"], "method": "Every value is calculated by DFT, and not measured, in the plane-wave PAW program VASP 6.6.1, and is in the meta-GGA r²SCAN unless it's under another method's name. The cell has 100 sites, on the lattice of r²SCAN in our DFT code, with one mean-value k-point, a cutoff of 500 eV and the PAW files Al, O_GW_new and Si. Each run began with a rough one in PBEsol. The form and spin that it starts from were the lowest at this charge in HSE06, in a search of many sites, shapes and spins in our DFT code, on an earlier build, in which this charge is stable for some Fermi levels. That leaves out states whose carrier spreads into the host's bands. Such a search misses a lower form in about 4% of cases. r²SCAN relaxed that start, and moved each light atom (Si#2 and Si#1) by ±0.02 Å along three axes. The other force constants began as the perfect supercell's in r²SCAN, with guessed springs for new bonds. Those that a local mode needs were then calculated, by further moves along it, until at least 95% of it lay along calculated moves. That analysis is by our own code. To compare methods, the screened hybrid HSE06 and the GGAs PBEsol and RPBE were each set to relax the defect in that cell, and to move one light atom there along its stiffest axis. All keep that one lattice. Each method's own would change its values. There is no dispersion term, spin–orbit coupling, temperature or zero-point expansion of the lattice.", "lab_check": "For modes of heavier atoms, r²SCAN passed a check against 45 measured lines in semiconductors, with none in an oxide. It found no mode for one. Its harmonic values of the rest were 2.0% off on average and 9% at worst, and its changes between defects in one host were 8% off, with the right sign in 269 of the 270 that were over 3%. HSE06 was about 2% off, and PBEsol and RPBE 3 to 4% too low. Over both H and heavier atoms, 45 isotope shifts were 4.6% off. Most of the measured lines were read in abstracts, reviews and tables, and no mode in a gap of the host's bands was among them.", "known_error": "In 95 defects in oxides, nitrides and other crystals with wide gaps, a cell of about twice this size changed local modes by 0.5% on average and 2.6% at most, but for one that relaxed otherwise. A 2×2×2 k-mesh changed those of about 120 defects by 0.2% on average and 3% at most. Harder PAW files at 950 eV changed 115 defects' modes by 0.5% on average and 7% at most. Moving every atom changed three defects' by at most 0.2%. A mode near a band's edge can count as local in one cell and not in another, and one can be missed if it's weakly localised, above all in a gap, or if it lies mostly on a displaced neighbour. Under 1,000 cm⁻¹ HSE06's values, which come from its forces, are now and then rough. ", "definitions": "A local mode here lies outside the perfect crystal's phonon bands (over 1% above their top, or in a gap and 2.5% clear of them), and has at least 30% of its kinetic energy on the light atoms and their neighbours. The defect's other atoms may have modes of their own, which are given apart, and only where they were calculated and lie over 2% above the bands. The point group is that of the atoms within about 3 Å of the defect, to 0.05 Å. Modes that it makes degenerate are given as one, at their mean, since the cell's shape and its k-points can split them, and can lower the point group too. Wavenumbers are harmonic unless they're called anharmonic, and are for each element's commonest isotope. Whether a mode shows in infrared absorption or Raman scattering isn't calculated. A light atom's force constants and own wavenumbers are with every other atom held, along its three principal axes, and aren't lines of a spectrum. Its quartiles are those of the wavenumbers among which its kinetic energy along that axis is shared once all atoms move. Inside the host's bands these are rough, since they rest mostly on the perfect crystal's force constants, and are no sharp lines. A small v is a vacancy.", "structure_in_r²SCAN": {"shape": "One Si lies 0.36 Å from a 4-fold site of Al, with 4 O at 1.72 to 1.82 Å and 1 Si at 2.24 Å. One Si lies 0.36 Å from a 4-fold site of Al, with 4 O at 1.72 to 1.82 Å and 1 Si at 2.24 Å. Those two atoms are 2.24 Å apart.", "point_group": "Cs", "atoms_Å": {"Si#1": "0.000 0.000 0.000", "Si#2": "0.000 -2.244 0.001", "O#3": "-0.244 -2.617 -1.657", "O#4": "-0.247 0.374 -1.658", "O#5": "-1.149 -2.622 1.312", "O#6": "-1.150 0.379 1.310", "O#7": "1.337 -1.122 0.392", "O#8": "0.952 -3.763 0.303", "O#9": "0.951 1.519 0.303"}, "largest_force_left_eV/Å": 0.005}, "electrons_in_r²SCAN": {"net_spin_μB": 0, "least_gap_within_one_spin_at_the_k_point_eV": 3.15, "energies_of_other_net_spins_above_it_unrelaxed_eV": {"2 μB": 3.63}}, "top_of_the_host's_phonon_bands_in_r²SCAN": "955 cm⁻¹, from the force constants of a perfect cell of 190 sites. Those lack the long-range field of the longest longitudinal optical waves, which may lie higher, or in a gap. Without that field a gap among the optical bands can also close, and a mode in it then isn't listed.", "local_modes": "In r²SCAN none was found about Si#2 and Si#1, whose motion is shared among the host's own modes, or only weakly localised.", "light_atoms_in_r²SCAN": [{"atom": "Si#2", "neighbours_Å": {"O#3": 1.717, "O#5": 1.784, "O#7": 1.788, "O#8": 1.817, "Si#1": 2.244}, "principal_axes": [{"axis": "0.14 0.92 0.37", "force_constant_eV/Å²": 32.1, "own_wavenumber_cm⁻¹": 558, "quartiles_cm⁻¹": [320, 500, 700]}, {"axis": "0.15 0.35 -0.93", "force_constant_eV/Å²": 28.6, "own_wavenumber_cm⁻¹": 527, "quartiles_cm⁻¹": [350, 460, 640]}, {"axis": "0.98 -0.18 0.09", "force_constant_eV/Å²": 20.6, "own_wavenumber_cm⁻¹": 448, "quartiles_cm⁻¹": [280, 380, 480]}]}, {"atom": "Si#1", "neighbours_Å": {"O#4": 1.717, "O#6": 1.784, "O#7": 1.789, "O#9": 1.818, "Si#2": 2.244}, "principal_axes": [{"axis": "0.14 -0.92 0.36", "force_constant_eV/Å²": 32.0, "own_wavenumber_cm⁻¹": 558, "quartiles_cm⁻¹": [320, 510, 700]}, {"axis": "-0.15 0.34 0.93", "force_constant_eV/Å²": 28.5, "own_wavenumber_cm⁻¹": 527, "quartiles_cm⁻¹": [350, 460, 640]}, {"axis": "0.98 0.18 0.09", "force_constant_eV/Å²": 20.6, "own_wavenumber_cm⁻¹": 448, "quartiles_cm⁻¹": [280, 380, 490]}]}], "own_wavenumber_of_Si#2_along_its_stiffest_axis": {"by_method_cm⁻¹": {"r²SCAN": 558, "HSE06": 562, "PBEsol": 543, "RPBE": 549}, "methods'_range_as_%_of_their_mean": 3.3}, "bonds_by_method_Å": {"mean from Si#2 to O#3 and O#5": {"r²SCAN": 1.75, "HSE06": 1.747, "PBEsol": 1.754, "RPBE": 1.752}, "mean from Si#1 to O#4 and O#6": {"r²SCAN": 1.751, "HSE06": 1.747, "PBEsol": 1.755, "RPBE": 1.752}}, "host_crystal": {"primitive_cell_Å": ["0.0000 2.9100 0.0000", "-1.3533 0.0000 5.4554", "5.9045 -1.4550 -0.0128"], "supercell_matrices": {"100 sites": [[-2, 1, 1], [-3, -1, -1], [0, -2, 0]]}}, "run_times": ["r²SCAN relaxation, force constants and local modes, in VASP, in the small cell (100 atoms): 2,576 s on 16 vCPUs (Intel Xeon).", "HSE06 relaxation and displacements, in VASP, in the small cell (100 atoms): 1,291 s on 32 vCPUs (AMD EPYC).", "PBEsol relaxation and displacements, in VASP, in the small cell (100 atoms): 325 s on 16 vCPUs (Intel Xeon).", "RPBE relaxation and displacements, in VASP, in the small cell (100 atoms): 379 s on 16 vCPUs (AMD EPYC).", "r²SCAN single point at another spin, in VASP, in the small cell (100 atoms): 137 s on 16 vCPUs (Intel Xeon)."]}